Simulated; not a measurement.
{"formula": "La2AgInSe5", "space_group": "Pnma", "property": "band gap", "method": {"name": "HSE06, without phonons or spin–orbit coupling, but for the values that name the coupling", "program": "dft", "known_error": "In our tests on 80 compounds of Cu or Ag, HSE06 missed the measured gap by 0.35 eV on average, and was usually too narrow."}, "notes": ["HSE06's band edges were sought on its k-mesh, at points where the ground state's bands lie at or near their edges, and where its own levels pointed to a narrower gap. So a place that symmetry doesn't fix is usually taken from those bands, and is only rough.", "Coordinates of k are in the reciprocal axes of the conventional cell."], "structure": {"cell": {"a": 12.002, "b": 4.167, "c": 18.152}, "sites": [["Ag", "4c", 0.0885, 0.25, 0.0057], ["La", "4c", 0.1357, 0.25, 0.4115], ["La", "4c", 0.4765, 0.25, 0.3135], ["In", "4c", 0.1912, 0.25, 0.6428], ["Se", "4c", 0.1852, 0.25, 0.8792], ["Se", "4c", 0.2454, 0.25, 0.23], ["Se", "4c", 0.3848, 0.25, 0.0378], ["Se", "4c", 0.3985, 0.25, 0.5923], ["Se", "4c", 0.4819, 0.25, 0.8099]], "relaxed_in": "r²SCAN+rVV10", "starting_structure": "a guess, made by putting other elements into another crystal's structure, and relaxing or resizing it with learned potentials"}, "values": {"band_gap_eV": 1.49, "gap_type": "indirect", "valence_top_at": "near k = (0.33, 0.05, 0)", "conduction_bottom_at": "Γ", "least_direct_gap_eV": 1.63, "least_direct_gap_at": "near k = (0.1, 0, 0.22)", "band_gap_with_spin_orbit_eV": 1.47}, "ground_state": {"method": "r²SCAN+rVV10", "program": "dft", "energy_above_hull_meV_per_atom": 0, "band_gap_eV": 1.13, "magnetic_order": "none"}, "notes_on_the_results": {"notes": ["At their nearest, the two edges' k-points lie 0.19 Å⁻¹ apart.", "The gap with spin–orbit coupling is HSE06's, less the 0.02 eV that the coupling takes from the gap in r²SCAN on this structure."]}, "run_times": {"this_property": ["HSE06 single point with band energies (36 atoms, 10 k-points, bands at 9 k-points): 96 s on 32 vCPUs (Intel Xeon).", "r²SCAN single point (36 atoms, 12 k-points): 45 s on 4 vCPUs (Intel Xeon).", "r²SCAN single point (36 atoms, 40 k-points): 41 s on 16 vCPUs (Intel Xeon).", "r²SCAN single point with band energies, 5 runs (36 atoms, 12 k-points): from 24 s (bands at 17 k-points) to 43 s (bands at 34 k-points) on 16 vCPUs (Intel Xeon), summing to 2.7 min.", "r²SCAN+SOC single point with band energies (36 atoms, 12 k-points, with a search for the band edges over many further k-points): 3.3 min on 16 vCPUs (Intel Xeon).", "Together these used 2.7 vCPU-hours.", "Of these, the runs added for a study of the band edges with spin–orbit coupling (methods run: r²SCAN, r²SCAN+SOC) used 1.8 vCPU-hours.", "A calculation may also rest on runs that weren't added for it."]}}